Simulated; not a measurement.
{"material": "P6₃/mmc MoS₂(0001) on P-3m1 Ge₂As₂Te₅(0001)", "family": "junctions of semiconductors and insulators", "design": {"substrate": "Ge2As2Te5", "film": "MoS2", "fit": 1}, "method": "One abrupt interface between two stoichiometric slabs in vacuum, at 0 K, with the film strained to the substrate. Indices are on the axes of each space group's standard setting. Each crystal was relaxed beforehand in r²SCAN+rVV10 in VASP. The learned potential PET-MAD ranked its faces and endings, and with D3 chose the arrangement, and but for magnetic metals and some other magnets set the film's thinning and inner displacements and each slab's far face, which DFT holds as they are. r²SCAN+rVV10 in our DFT code (PAW, 480 eV, dipole correction) relaxed up to 6 Å on each side of the interface, and the same atoms of each slab alone, for up to three pairs of endings. The values are those of the pair with the highest work of separation less the cost of its two cuts, which is the potential's less what the bare slabs gain in DFT. Band edges are those of the unstrained bulk crystals in HSE06, plus any spin–orbit shift from r²SCAN in VASP, lined up by the atoms' potentials in each slab's middle, and followed to the interface along any field there.", "check_against_measurements": {"summary": "The valence offsets were compared with published measurements on 103 pairs, whatever face was measured, and the conduction offsets on 40, many of them derived from measured gaps. They were 0.91 and 0.93 eV off (root mean square). Half of the valence offsets were within 0.38 eV, but 19 missed by over 1 eV, and the worst by 3.9 eV. Sorted afterwards, those with a face that is said to be made neutral by a partly filled plane, or with a warning of a field, did no better than predicting no change, and those with a gap of over 6 eV were about 1.2 eV off. The work and the dipole are unchecked. About a fifth of the library was added after this comparison: most of its magnets, ordered alloys and semimetals, every crystal of over 24 atoms, and those with Pr, Nd or a noble gas.", "properties": {"valence offset": {"bar": "missed, with a mean error in a change of 0.92 eV, against a bar of 0.35 and 1.76 for predicting no change", "least_change_taken_as_resolved": "0.95 eV"}, "conduction offset": {"bar": "missed, with a mean error in a change of 0.70 eV, against a bar of 0.35 and 1.42 for predicting no change", "least_change_taken_as_resolved": "0.95 eV"}}}, "warnings": ["Spin–orbit coupling may close or invert Ge₂As₂Te₅'s gap, which these edges don't allow for, so they may be out by a few tenths of an eV.", "Nothing tests how far the two crystals would react in time, or whether this interface could be grown. Other faces, endings or oxygen contents can give very different values."], "substrate": {"formula": "Ge2As2Te5", "space_group": "P-3m1", "lattice_lengths_A": [4.111, 4.111, 16.885], "face": "(0001)", "cells_in_the_ending": 1, "outer_planes_before_relaxing": "Te, As at 1.5 Å", "on_the_relaxed_bare_face": "each element's outermost atom lies at a depth of 0.0 Å for Te, 1.5 Å for As and 5.1 Å for Ge", "hse06_gap_eV": 0.45, "r2scan_rvv10_gap_without_spin_orbit_coupling_eV": 0.33, "spin_orbit_coupling_included": true, "bare_ionisation_energy_eV": 4.76, "bare_electron_affinity_eV": 4.31}, "film": {"formula": "MoS2", "space_group": "P6_3/mmc", "lattice_lengths_A": [3.175, 3.175, 12.402], "face": "(0001)", "cells_in_the_ending": 1, "outer_planes_before_relaxing": "S, Mo at 1.6 Å", "on_the_relaxed_bare_face": "each element's outermost atom lies at a depth of 0.0 Å for S and 1.6 Å for Mo", "note": "The lattice lengths are the unstrained crystal's, and the bare levels the strained film's.", "hse06_gap_eV": 1.45, "r2scan_rvv10_gap_without_spin_orbit_coupling_eV": 1.01, "spin_orbit_coupling_included": true, "bare_ionisation_energy_eV": 5.63, "bare_electron_affinity_eV": 4.18}, "fit": "7 cells of MoS₂(0001) on 4 of Ge₂As₂Te₅(0001), with [1-540] along [11-20], in 58.5 Å² and 156 atoms; the film is strained by −2.1% and −2.1% in the plane and +1.6% along its normal", "values": {"valence_offset_eV": -0.72, "conduction_offset_eV": 0.28, "work_of_separation_J_per_m2": 0.3, "shortest_distance_across_A": 3.56, "interface_dipole_eV": 0.15, "alignment": "straddling (type I), with the lower conduction edge in Ge₂As₂Te₅ and the higher valence edge in Ge₂As₂Te₅"}, "standard_errors": {}, "definitions": {"valence_offset_eV": "The film's valence edge less the substrate's.", "conduction_offset_eV": "The film's conduction edge less the substrate's.", "work_of_separation_J_per_m2": "The energy to part the interface into two relaxed slabs, with the film still strained.", "shortest_distance_across_A": "The shortest distance between an atom of the substrate and one of the film.", "interface_dipole_eV": "How far joining raises the film's levels against the substrate's, from where a common vacuum level puts them."}, "search": ["the learned potential PET-MAD, with D3's dispersion, relaxed 32 placings, and has a work of separation of 0.33 J/m² for this one", "Ge₂As₂Te₅ ends, before relaxing and in one cell of its face, in Te, As at 1.5 Å", "MoS₂ ends, before relaxing and in one cell of its face, in S, Mo at 1.6 Å"], "other_endings": [], "bonding": "shortest distance across 3.56 Å (S–Te, the film's atom first); contacts within 1.17 times their covalent radii and 0.7 Å of both atoms' shortest: none", "structure": {"cell_A": [[8.222, 0.0, 0.0], [-4.111, 7.12, 0.0], [0.0, 0.0, 69.12]], "symbols": "Te As Te Ge Te Ge Te As Te Te As Te Ge Te Ge Te As Te Te As Te Ge Te Ge Te As Te Te As Te Ge Te Ge Te As Te Te As Te Ge Te Ge Te As Te Te As Te Ge Te Ge Te As Te Te As Te Ge Te Ge Te As Te Te As Te Ge Te Ge Te As Te S Mo S S Mo S S Mo S S Mo S S Mo S S Mo S S Mo S S Mo S S Mo S S Mo S S Mo S S Mo S S Mo S S Mo S S Mo S S Mo S S Mo S S Mo S S Mo S S Mo S S Mo S S Mo S S Mo S S Mo S S Mo S S Mo S S Mo S S Mo S", "substrate_atoms": 72, "positions_from_the_learned_potential_A": [[2.06, 1.19, 6.63], [0.0, 0.0, 8.19], [0.0, 2.37, 10.02], [2.06, 1.19, 11.72], [0.0, 0.0, 13.49], [-0.0, 2.37, 15.26], [2.06, 1.19, 16.96], [0.0, 0.0, 18.83], [-0.0, 2.37, 20.36], [2.06, 1.19, 23.5], [0.0, 0.0, 25.03], [-0.0, 2.37, 26.9], [2.06, 1.19, 28.6], [0.0, 0.0, 30.37], [-0.0, 2.37, 32.15], [2.05, 1.2, 33.84], [8.22, 0.0, 35.69], [0.02, 2.4, 37.24], [0.0, 4.75, 6.63], [-2.05, 3.56, 8.19], [-2.05, 5.94, 10.02], [-0.0, 4.75, 11.72], [-2.06, 3.56, 13.49], [-2.06, 5.93, 15.26], [-0.0, 4.75, 16.96], [-2.06, 3.56, 18.83], [-2.06, 5.93, 20.36], [-0.0, 4.75, 23.5], [-2.06, 3.56, 25.03], [-2.06, 5.93, 26.9], [-0.0, 4.75, 28.6], [-2.06, 3.56, 30.37], [-2.06, 5.93, 32.15], [-0.0, 4.75, 33.83], [6.16, 3.58, 35.68], [-2.06, 5.9, 37.24], [6.17, 1.19, 6.63], [4.11, 0.0, 8.19], [4.12, 2.37, 10.02], [6.17, 1.19, 11.72], [-0.0, 7.12, 13.49], [4.11, 2.37, 15.26], [6.17, 1.19, 16.96], [-0.0, 7.12, 18.83], [4.11, 2.37, 20.36], [6.17, 1.19, 23.5], [-0.0, 7.12, 25.03], [4.11, 2.37, 26.9], [6.17, 1.19, 28.6], [-0.0, 7.12, 30.37], [4.11, 2.37, 32.15], [6.16, 1.18, 33.84], [0.01, 7.12, 35.68], [4.11, 2.38, 37.24], [4.11, 4.75, 6.63], [2.06, 3.56, 8.19], [2.06, 5.94, 10.02], [4.11, 4.75, 11.72], [2.06, 3.56, 13.49], [2.06, 5.93, 15.26], [4.11, 4.75, 16.96], [2.06, 3.56, 18.83], [2.06, 5.93, 20.36], [4.11, 4.75, 23.5], [2.06, 3.56, 25.03], [2.06, 5.93, 26.9], [4.11, 4.75, 28.6], [2.06, 3.56, 30.37], [2.06, 5.93, 32.15], [4.12, 4.75, 33.84], [2.05, 3.55, 35.68], [2.02, 5.96, 37.24], [4.25, 2.29, 62.49], [4.83, 0.59, 60.92], [4.25, 2.29, 59.34], [4.84, 0.59, 56.3], [4.25, 2.29, 54.72], [4.84, 0.6, 53.15], [4.25, 2.3, 50.0], [4.84, 0.6, 48.42], [4.25, 2.3, 46.85], [4.83, 0.61, 43.81], [4.25, 2.3, 42.23], [4.84, 0.6, 40.66], [1.9, 4.32, 62.49], [2.48, 2.63, 60.92], [1.9, 4.32, 59.34], [2.49, 2.63, 56.3], [1.9, 4.32, 54.72], [2.49, 2.63, 53.15], [1.9, 4.33, 50.0], [2.49, 2.63, 48.42], [1.9, 4.33, 46.85], [2.49, 2.65, 43.81], [1.9, 4.34, 42.23], [2.48, 2.64, 40.66], [1.31, 1.27, 62.49], [-2.22, 6.7, 60.92], [1.31, 1.27, 59.34], [-2.21, 6.7, 56.3], [1.32, 1.27, 54.72], [-2.21, 6.7, 53.15], [1.31, 1.28, 50.0], [-2.21, 6.7, 48.42], [1.31, 1.28, 46.85], [-2.21, 6.71, 43.81], [1.31, 1.29, 42.24], [-2.21, 6.72, 40.67], [-0.45, 6.36, 62.49], [0.13, 4.66, 60.92], [-0.45, 6.36, 59.34], [0.14, 4.66, 56.3], [-0.45, 6.36, 54.72], [0.14, 4.66, 53.15], [-0.45, 6.36, 50.0], [0.14, 4.67, 48.42], [-0.45, 6.36, 46.85], [0.14, 4.68, 43.81], [-0.45, 6.37, 42.23], [0.14, 4.68, 40.66], [-1.04, 3.31, 62.49], [-0.45, 1.61, 60.92], [-1.04, 3.31, 59.34], [-0.45, 1.61, 56.3], [-1.03, 3.31, 54.72], [-0.45, 1.61, 53.15], [-1.04, 3.31, 50.0], [-0.45, 1.62, 48.42], [-1.04, 3.31, 46.85], [-0.45, 1.63, 43.81], [-1.04, 3.32, 42.23], [-0.45, 1.61, 40.67], [6.6, 0.25, 62.49], [3.07, 5.68, 60.92], [6.59, 0.26, 59.34], [3.08, 5.68, 56.3], [6.6, 0.26, 54.72], [3.08, 5.68, 53.15], [6.6, 0.26, 50.0], [3.07, 5.69, 48.42], [6.6, 0.26, 46.85], [3.07, 5.69, 43.81], [6.6, 0.26, 42.24], [3.09, 5.69, 40.67], [4.83, 5.34, 62.49], [5.42, 3.64, 60.92], [4.83, 5.34, 59.34], [5.43, 3.65, 56.3], [4.84, 5.34, 54.72], [5.43, 3.65, 53.15], [4.84, 5.35, 50.0], [5.42, 3.65, 48.42], [4.84, 5.35, 46.85], [5.43, 3.66, 43.81], [4.84, 5.35, 42.24], [5.43, 3.66, 40.66]], "relaxed_positions_A": [[2.06, 1.19, 6.63], [0.0, 0.0, 8.19], [0.0, 2.37, 10.02], [2.06, 1.19, 11.72], [0.0, 0.0, 13.49], [0.0, 2.37, 15.26], [2.06, 1.19, 16.96], [0.0, 0.0, 18.83], [0.0, 2.37, 20.36], [2.06, 1.19, 23.5], [0.0, 0.0, 25.03], [0.0, 2.37, 26.9], [2.06, 1.19, 28.6], [0.0, 0.0, 30.37], [0.0, 2.37, 32.15], [2.09, 1.17, 33.86], [8.16, 0.04, 35.71], [0.06, 2.36, 37.24], [0.0, 4.75, 6.63], [-2.05, 3.56, 8.19], [-2.05, 5.94, 10.02], [0.0, 4.75, 11.72], [-2.06, 3.56, 13.49], [-2.06, 5.93, 15.26], [0.0, 4.75, 16.96], [-2.06, 3.56, 18.83], [-2.06, 5.93, 20.36], [0.0, 4.75, 23.5], [-2.06, 3.56, 25.03], [-2.06, 5.93, 26.9], [0.0, 4.75, 28.6], [-2.06, 3.56, 30.37], [-2.06, 5.93, 32.15], [0.05, 4.72, 33.86], [6.09, 3.61, 35.7], [-2.02, 5.88, 37.25], [6.17, 1.19, 6.63], [4.11, 0.0, 8.19], [4.12, 2.37, 10.02], [6.17, 1.19, 11.72], [0.0, 7.12, 13.49], [4.11, 2.37, 15.26], [6.17, 1.19, 16.96], [0.0, 7.12, 18.83], [4.11, 2.37, 20.36], [6.17, 1.19, 23.5], [0.0, 7.12, 25.03], [4.11, 2.37, 26.9], [6.17, 1.19, 28.6], [0.0, 7.12, 30.37], [4.11, 2.37, 32.15], [6.21, 1.15, 33.87], [-0.04, 7.15, 35.72], [4.16, 2.36, 37.26], [4.11, 4.75, 6.63], [2.06, 3.56, 8.19], [2.06, 5.94, 10.02], [4.11, 4.75, 11.72], [2.06, 3.56, 13.49], [2.06, 5.93, 15.26], [4.11, 4.75, 16.96], [2.06, 3.56, 18.83], [2.06, 5.93, 20.36], [4.11, 4.75, 23.5], [2.06, 3.56, 25.03], [2.06, 5.93, 26.9], [4.11, 4.75, 28.6], [2.06, 3.56, 30.37], [2.06, 5.93, 32.15], [4.16, 4.72, 33.86], [1.98, 3.58, 35.7], [2.07, 5.92, 37.24], [4.25, 2.3, 62.61], [4.83, 0.6, 61.04], [4.25, 2.3, 59.46], [4.84, 0.6, 56.42], [4.25, 2.3, 54.84], [4.84, 0.6, 53.27], [4.25, 2.31, 50.12], [4.84, 0.61, 48.54], [4.25, 2.31, 46.97], [4.83, 0.61, 43.84], [4.25, 2.3, 42.26], [4.84, 0.6, 40.68], [1.9, 4.33, 62.61], [2.48, 2.64, 61.04], [1.9, 4.33, 59.46], [2.49, 2.64, 56.42], [1.9, 4.33, 54.84], [2.49, 2.64, 53.27], [1.9, 4.34, 50.12], [2.49, 2.64, 48.54], [1.9, 4.34, 46.97], [2.49, 2.65, 43.84], [1.9, 4.34, 42.26], [2.48, 2.64, 40.68], [1.31, 1.28, 62.61], [-2.21, 6.71, 61.04], [1.31, 1.28, 59.46], [-2.21, 6.71, 56.42], [1.32, 1.28, 54.84], [-2.21, 6.71, 53.27], [1.32, 1.29, 50.12], [-2.21, 6.71, 48.54], [1.31, 1.29, 46.97], [-2.21, 6.71, 43.85], [1.31, 1.29, 42.27], [-2.22, 6.72, 40.7], [-0.45, 6.37, 62.61], [0.14, 4.67, 61.04], [-0.45, 6.37, 59.46], [0.14, 4.67, 56.42], [-0.44, 6.37, 54.84], [0.14, 4.67, 53.27], [-0.45, 6.37, 50.12], [0.14, 4.68, 48.54], [-0.45, 6.37, 46.97], [0.14, 4.68, 43.84], [-0.45, 6.37, 42.26], [0.14, 4.68, 40.68], [-1.04, 3.32, 62.61], [-0.45, 1.62, 61.04], [-1.04, 3.32, 59.46], [-0.44, 1.62, 56.42], [-1.03, 3.32, 54.84], [-0.45, 1.62, 53.27], [-1.03, 3.32, 50.12], [-0.45, 1.63, 48.54], [-1.03, 3.32, 46.97], [-0.45, 1.63, 43.85], [-1.04, 3.32, 42.26], [-0.45, 1.62, 40.7], [6.6, 0.26, 62.61], [3.07, 5.69, 61.04], [6.6, 0.26, 59.46], [3.08, 5.69, 56.42], [6.6, 0.27, 54.84], [3.08, 5.69, 53.27], [6.6, 0.27, 50.12], [3.08, 5.7, 48.54], [6.6, 0.27, 46.97], [3.07, 5.69, 43.85], [6.59, 0.27, 42.27], [3.08, 5.69, 40.7], [4.84, 5.35, 62.61], [5.42, 3.65, 61.04], [4.83, 5.35, 59.46], [5.43, 3.66, 56.42], [4.84, 5.35, 54.84], [5.43, 3.66, 53.27], [4.84, 5.36, 50.12], [5.43, 3.66, 48.54], [4.84, 5.36, 46.97], [5.42, 3.66, 43.84], [4.84, 5.35, 42.27], [5.43, 3.66, 40.68]], "largest_force_eV_per_A": 0.013}, "run_times": ["structure search with the learned potential PET-MAD and D3 (156 atoms): 186 s on 16 vCPUs (AMD EPYC).", "r²SCAN+rVV10 potentials and edges of a bulk crystal in our DFT code, 2 runs (6 to 9 atoms): 5 to 10 s each on 16 vCPUs (Intel Xeon).", "HSE06 band edges of a bulk crystal in our DFT code, 2 runs (6 to 9 atoms): 6 to 16 s each on 16 vCPUs (AMD EPYC, Intel Xeon).", "r²SCAN+rVV10 relaxation of a slab in our DFT code, 3 runs (72 to 156 atoms): 25 to 344 s each on 16 vCPUs (AMD EPYC).", "r²SCAN+rVV10 single point of a slab in our DFT code, 3 runs (72 to 156 atoms): 71 to 437 s each on 16 vCPUs (AMD EPYC)."]}